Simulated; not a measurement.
{"reaction": "TaFI4 + HF → TaF2I3 + HI", "what": "Protolysis in the gas: the F of HF takes the place of I on Ta, and that leaves with its H.", "about": "One reaction of two uncharged molecules in the gas. The first is a precursor for atomic layer or chemical vapour deposition, a fragment of one or the product of its earlier exchanges, and the other a co-reactant, etchant, by-product or radical that it may meet. Such reactions run where doses overlap, and are only analogues of those on a surface. The reaction was listed by rule, so the same pair may react faster in another way, and its molecules may never have been made. Each is taken as a monomer, though some, such as BH3 and many of Al's, dimerise. Formulas show which atoms are joined, and no multiple bonds.", "method": {"program": "PySCF 2.15.1, in Gaussian basis sets with density fitting. Elements beyond Kr have scalar-relativistic core potentials, and lighter ones no relativity.", "search": "The learned potential OrbMol-v2 searched each molecule's shapes, conformers and spins. It sought the path from random guesses with the bonds half made, and by drawing the free molecules together, and followed each saddle down on both sides. Isomers of one complex are taken to interconvert freely.", "structures": "The lowest few forms of each molecule and the lowest path's saddles were relaxed in ωB97X-D3(BJ), in def2-TZVP with def2-SVP on C and H. So were that path's intermediates, and the reactants' complex and the deepest one where the potential binds them by over 34 kJ/mol, in one whole spin. That functional also gave the harmonic vibrations (by finite differences), the dipoles, the Mayer bond orders and the Hirshfeld charges, whose free atoms are spherical, spin-restricted Hartree–Fock ones.", "energies": "Single points on those structures in def2-TZVPD, with no counterpoise correction. ωB97M-V is the main method, and each molecule has the spin that is lowest in it. Open shells are unrestricted, and so is a singlet saddle, pair's complex or molecule with a partly filled d shell, where ωB97X-D3(BJ) finds that lower. Those states were tested for stability only in that functional, from which the others start. The d⁰ molecules of Cr, Ru and Os were tested too, unless a doubt says otherwise, but are taken as open shells only where all four functionals prefer that by 8 kJ/mol or more, since exact exchange favours it. Other singlet molecules are restricted and untested. r²SCAN has no exact exchange, and usually puts barriers too low. Spin–orbit coupling is left out, but for the levels of free O, OH and halogen atoms, which are from separate first-order PBE0 runs in our DFT code.", "CCSD(T)": "On restricted Hartree–Fock orbitals with a frozen core, in def2-TZVPP, plus MP2's change on going to def2-QZVPP. It isn't extrapolated to a complete basis. Transition metals' outer s and p shells, and the d shells of Ga to Br and In to I, are correlated in these valence bases with no counterpoise correction, which overbinds their saddles and complexes (by up to 26 kJ/mol, or 39%, in a few tests in MP2).", "thermal_terms": "Ideal gases at 1 bar, of rigid rotors with unscaled harmonic vibrations, each in one conformer. The entropy of modes under about 100 cm⁻¹ is damped by Grimme's formula. All the methods share these terms.", "rates": "Transition-state theory from the free reactants over each saddle, with Eckart's tunnelling. That is in series with their meeting, as hard spheres 5 Å across, and with the products' parting, by detailed balance with such a meeting (or for a single product, with its falling apart at kT/h). They're forward rates, in the limit of high pressure, with any complex in a steady state. An error of 10 kJ/mol changes one eightfold at 300 °C. The shared entropies' error can be tenfold too, and isn't in the spread."}, "known_errors": ["Against measurements on small molecules, ωB97M-V missed three of our five marks. Its reaction enthalpies are off by 7 kJ/mol on average (8%) in 27 cases with no transition metal, which passed, and by 20 (24%) in 14 with one, which missed. Its 16 rates of abstraction are off threefold on average, which passed. Its 12 other rates are off twentyfold, and their changes between like cases by 106%, which missed. The worst are its only two of transition metals: Ti(NMe2)4 with NH3 is ten million times too slow, for no known reason, and Fe(CO)4 with H2, which changes spin, 20,000 times too fast. Its 20 activation energies are off by 7 kJ/mol (42%), which missed. In that order CCSD(T), which lacks that Ti case, is off by 6%, 16%, elevenfold, eightfold and 21%. Four more cases have no calculated rate. Nearly all the rates are of silanes and germanes, and none is of Mo, W, Ru, Rh or Ir, nor of an exchange between centres, a silylation, an addition to an oxo or a transfer of O.", "In 47 random cases with a rate, most of them small, a separate search from other random starts gave one over ten times higher in 1 (2%), by 300,000 times, and over ten times lower in 2.", "DFT refines only the potential's lowest saddle for a stage, unless that fails. "], "molecules": {"TaFI4": {"spin": "singlet", "reacting_bonds": ["Ta–I 2.65 Å, order 1.26"], "charges_e": ["Ta +0.44"], "dipole_D": 0.38, "symmetry_number": 3}, "HF": {"spin": "singlet", "reacting_bonds": ["H–F 0.93 Å, order 0.97"], "dipole_D": 1.9, "symmetry_number": 1}, "TaF2I3": {"spin": "singlet", "reacting_bonds": ["Ta–F 1.87 Å, order 1.07"], "charges_e": ["Ta +0.54"], "dipole_D": 0.02, "symmetry_number": 6}, "HI": {"spin": "singlet", "reacting_bonds": ["H–I 1.61 Å, order 0.99"], "dipole_D": 0.51, "symmetry_number": 1}}, "reaction_enthalpy_at_298_K_kJ_mol": {"ωB97M-V": -65.9, "PW6B95-D3(BJ)": -47.3, "PBE0-D3(BJ)": -45.3, "r²SCAN-D4": -66.2, "CCSD(T)": -43.6, "range": "22.6 kJ/mol, 42% of their mean size", "signs": "agree"}, "of_which_zero_point_kJ_mol": -6.1, "reaction_entropy_at_298_K_J_mol_K": 4.4, "ωB97M-V_reaction_free_energy_at_1_bar_kJ_mol": {"100 °C": -67.9, "200 °C": -69.0, "300 °C": -70.2, "400 °C": -71.4}, "paths": [{"whole_spin": "singlet", "tries": 192, "path": "The lowest found. A lower one may exist.", "stages": [{"saddle_between": "the reactants' complex and the products' complex, by descents in DFT", "imaginary_mode_cm-1": "847i", "enthalpy_over_the_free_reactants_at_298_K_kJ_mol": {"ωB97M-V": -1.1, "PW6B95-D3(BJ)": 3.8, "PBE0-D3(BJ)": 1.7, "r²SCAN-D4": -13.3, "CCSD(T)": 5.4, "range": "18.7 kJ/mol, of values near zero", "signs": "differ"}, "of_which_zero_point_kJ_mol": -6.7, "entropy_at_298_K_J_mol_K": -139.0, "parting": ["Ta–I 2.94 Å, order 0.55", "H–F 1.27 Å, order 0.30"], "forming": ["Ta–F 2.07 Å, order 0.59", "H–I 1.80 Å, order 0.63"], "charge_on_the_first_reactants_atoms_e": 0.05, "structure_Å": "Ta 0.00 0.00 0.00; F -0.34 1.65 -0.82; I 0.44 -2.56 0.51; I 1.99 0.89 1.40; I -2.00 0.23 1.64; I -1.84 -0.90 -2.11; F 1.00 -0.34 -1.78; H -0.08 -0.67 -2.36"}], "lowest_complexes_found": [{"what": "the reactants' complex", "enthalpy_over_the_free_reactants_at_298_K_kJ_mol": {"ωB97M-V": -25.1, "PW6B95-D3(BJ)": -22.6, "PBE0-D3(BJ)": -19.7, "r²SCAN-D4": -25.1, "range": "5.4 kJ/mol, 23% of their mean size", "signs": "agree"}, "entropy_at_298_K_J_mol_K": -120.7, "parting": ["Ta–I 2.72 Å, order 0.99", "H–F 0.95 Å, order 0.88"], "forming": ["Ta–F 2.48 Å, order 0.22", "H–I 2.55 Å, order 0.08"], "charge_on_the_first_reactants_atoms_e": -0.1}]}], "rates": {"°C": [100, 200, 300, 400], "log10_rate_constant_cm3_per_molecule_and_s": {"ωB97M-V": [-13.4, -13.3, -13.2, -13.1], "PW6B95-D3(BJ)": [-14.0, -13.8, -13.6, -13.5], "PBE0-D3(BJ)": [-13.8, -13.6, -13.4, -13.3], "r²SCAN-D4": [-11.8, -12.0, -12.2, -12.2], "CCSD(T)": [-14.3, -14.0, -13.8, -13.6], "range": [2.5, 2.0, 1.6, 1.4]}, "ωB97M-V_log10_chance_per_collision": [-4.1, -4.1, -4.0, -3.9], "ωB97M-V_limited_at_300_°C_by": "a saddle", "ωB97M-V_tunnelling_factor_at_the_highest_saddle": [1.3, 1.2, 1.1, 1.1]}, "run_times": ["search over shapes, conformers and spins, with the learned potential OrbMol-v2, 4 runs (2 to 6 atoms): 7 to 18 s each on 4 vCPUs (AMD EPYC, Intel Xeon).", "ωB97X-D3(BJ) relaxations and vibrations, and single points in four functionals, in PySCF, 2 runs (6 atoms): 891 to 1,536 s each on 8 vCPUs (AMD EPYC, Intel Xeon).", "ωB97X-D3(BJ) relaxations and vibrations, and single points in four functionals, in PySCF, 2 runs (2 atoms): 10 to 11 s each on 4 vCPUs (AMD EPYC).", "search for a reaction's path, with the learned potential OrbMol-v2, 2 runs (8 atoms): 154 to 219 s each on 16 vCPUs (AMD EPYC).", "ωB97X-D3(BJ) saddle search and vibrations, and single points in four functionals, in PySCF (8 atoms): 1,671 s on 16 vCPUs (AMD EPYC).", "ωB97X-D3(BJ) relaxation of a complex, its vibrations, and single points in four functionals, in PySCF (8 atoms): 977 s on 16 vCPUs (AMD EPYC).", "CCSD(T) in a triple-zeta basis, and MP2 in that and a quadruple-zeta one, in PySCF (8 atoms): 8,641 s on 32 vCPUs (Intel Xeon).", "CCSD(T) in a triple-zeta basis, and MP2 in that and a quadruple-zeta one, in PySCF, 2 runs (6 atoms): 2,288 to 3,105 s each on 16 vCPUs (AMD EPYC, Intel Xeon).", "CCSD(T) in a triple-zeta basis, and MP2 in that and a quadruple-zeta one, in PySCF, 2 runs (2 atoms): 4 to 5 s each on 4 vCPUs (AMD EPYC)."]}